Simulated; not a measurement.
{"series": "Local modes of Si_Hf–O_i in Hf₀.₅Zr₀.₅O₂ in hafnia's polar orthorhombic form, with Hf and Zr in alternate (001) planes, by charge", "what_changes": "the charge", "about": "These values are gathered from the members' own records, and the series may have further members that aren't given here. A pair of members is compared in the methods that have both. The methods disagree on it if two put it in opposite orders, each by more than any stated margin, and it's otherwise too close to tell if one is within that margin. Signs are counted likewise. A percentage is null where the mean size is within the margin. Agreement between methods doesn't show that they're right.", "quantities": [{"quantity": "the harmonic wavenumber of the highest local vibrational mode of the defect's light atoms and their neighbours, in cm⁻¹", "methods_and_checks": ["Plane-wave PAW DFT in VASP, by finite displacements, in cells of 64 to 224 sites. Each method relaxes the defect itself, on one fixed lattice. A mode counts as local only outside the host's phonon bands, so a defect with none may still vibrate faster than one whose mode lies in a gap between them. Another method's value is for the mode that is highest in r²SCAN, though it may not be that method's own highest. It's r²SCAN's value times their ratio, which may be from a smaller cell or fewer k-points. A small v is a vacancy. For modes of heavier atoms, r²SCAN passed a check against 45 measured lines in semiconductors, with none in an oxide. It found no mode for one. Its harmonic values of the rest were 2.0% off on average and 9% at worst, and its changes between defects in one host were 8% off, with the right sign in 269 of the 270 that were over 3%. HSE06 was about 2% off, and PBEsol and RPBE 3 to 4% too low."], "members": [{"member": "-2", "note": "In r²SCAN it lies 10% above the host's phonon bands. The light atom with the largest share is O (56%), which is nearest to Si at 1.65 Å and Hf at 2.22 Å.", "r²SCAN": 862.0, "HSE06": 870.0, "PBEsol": 833.0, "RPBE": 837.0}, {"member": "0", "note": "In r²SCAN it lies 30% above the host's phonon bands. The light atom with the largest share is O (53%), which is nearest to O at 1.43 Å and Si at 1.74 Å. Its form may be metastable in r²SCAN.", "r²SCAN": 1015.0, "HSE06": 1109.0, "PBEsol": 993.0, "RPBE": 974.0}, {"member": "+2", "note": "In r²SCAN it lies 20% above the host's phonon bands. The light atom with the largest share is O (41%), which is nearest to O at 1.46 Å and Si at 1.74 Å.", "r²SCAN": 941.0, "HSE06": 1034.0, "PBEsol": 927.0, "RPBE": 911.0}], "agreement": {"margin": 10.0, "all methods": {"on_each_member's_sign": {"agree": 3, "disagree": 0}, "on_each_pair's_order": {"agree": 3, "disagree": 0}}, "HSE06 against r²SCAN": {"on_each_member's_sign": {"agree": 3, "disagree": 0}, "on_each_pair's_order": {"agree": 3, "disagree": 0}, "mean_difference": 65.0, "mean_absolute_difference_as_percent_of_the_mean_size": 6.9, "mean_absolute_difference_in_changes_between_members_as_percent_of_their_mean_size": 56.2}, "PBEsol against r²SCAN": {"on_each_member's_sign": {"agree": 3, "disagree": 0}, "on_each_pair's_order": {"agree": 3, "disagree": 0}, "mean_difference": -21.7, "mean_absolute_difference_as_percent_of_the_mean_size": 2.3, "mean_absolute_difference_in_changes_between_members_as_percent_of_their_mean_size": 9.8}, "RPBE against r²SCAN": {"on_each_member's_sign": {"agree": 3, "disagree": 0}, "on_each_pair's_order": {"agree": 3, "disagree": 0}, "mean_difference": -32.0, "mean_absolute_difference_as_percent_of_the_mean_size": 3.4, "mean_absolute_difference_in_changes_between_members_as_percent_of_their_mean_size": 10.5}}}]}